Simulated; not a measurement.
{"series": "Paramagnetic Mg on a cation's site, where that cation's formal charge and the defect's charge add to +5, with S = 3/2", "what_changes": "the host or the site, and with them perhaps the atom that holds the spin", "about": "These values are gathered from the members' own records, and the series may have further members that aren't given here. A pair of members is compared in the methods that have both. The methods disagree on it if two put it in opposite orders, each by more than any stated margin, and it's otherwise too close to tell if one is within that margin. Signs are counted likewise. A percentage is null where the mean size is within the margin. Agreement between methods doesn't show that they're right.", "quantities": [{"quantity": "the isotropic hyperfine coupling of ²⁵Mg, in MHz", "methods_and_checks": ["These are calculated by DFT in VASP, in HSE06, a dielectric-dependent PBE0, r²SCAN and PBEsol, all at HSE06's static structure, with no spin–orbit coupling. Even in the hybrids, a small isotropic part can be off by tens of per cent or more for that reason, as each record's tests on radicals show. Each cell has one k-point. For the same spin density a coupling goes as 1/S. Against measured couplings, HSE06's median error in size was 7% for nuclei other than transition-metal guests' own, which passed our check, and 39% for those, which missed it: d³ and d⁵ ions were too small, and the d⁷ and d⁸ ions of Co, Ni and Cu too large."], "members": [{"member": "Mg_Ge(+1) in quartz-type GeO₂", "note": "another state is close; its own record has a further note; perhaps not the lowest state. The energy changes little in HSE06 as the spin is shared otherwise among its atoms, so a real centre may share it otherwise, or show an average.", "HSE06": 4.0, "DD-PBE0": 3.86, "r²SCAN": 4.05, "PBEsol": 3.63}, {"member": "Mg_Sn(+1) in rutile SnO₂", "note": "another state is close; perhaps not the lowest state", "HSE06": 1.62, "DD-PBE0": 1.6, "r²SCAN": 1.65, "PBEsol": 1.41}], "agreement": {"margin": 1.0, "all methods": {"on_each_member's_sign": {"agree": 2, "disagree": 0}, "on_each_pair's_order": {"agree": 1, "disagree": 0}}, "DD-PBE0 against HSE06": {"on_each_member's_sign": {"agree": 2, "disagree": 0}, "on_each_pair's_order": {"agree": 1, "disagree": 0}, "mean_difference": -0.08, "mean_absolute_difference_as_percent_of_the_mean_size": 2.8, "mean_absolute_difference_in_changes_between_members_as_percent_of_their_mean_size": 5.0}, "r²SCAN against HSE06": {"on_each_member's_sign": {"agree": 2, "disagree": 0}, "on_each_pair's_order": {"agree": 1, "disagree": 0}, "mean_difference": 0.04, "mean_absolute_difference_as_percent_of_the_mean_size": 1.4, "mean_absolute_difference_in_changes_between_members_as_percent_of_their_mean_size": 0.8}, "PBEsol against HSE06": {"on_each_member's_sign": {"agree": 2, "disagree": 0}, "on_each_pair's_order": {"agree": 1, "disagree": 0}, "mean_difference": -0.29, "mean_absolute_difference_as_percent_of_the_mean_size": 10.3, "mean_absolute_difference_in_changes_between_members_as_percent_of_their_mean_size": 6.7}}}, {"quantity": "the net spin in the space that is nearer to the guest than to any other atom, in electrons", "methods_and_checks": ["These are calculated by DFT in VASP, in HSE06, a dielectric-dependent PBE0, r²SCAN and PBEsol, all at HSE06's static structure, with no spin–orbit coupling. Even in the hybrids, a small isotropic part can be off by tens of per cent or more for that reason, as each record's tests on radicals show. Each cell has one k-point. For the same spin density a coupling goes as 1/S. Against measured couplings, HSE06's median error in size was 7% for nuclei other than transition-metal guests' own, which passed our check, and 39% for those, which missed it: d³ and d⁵ ions were too small, and the d⁷ and d⁸ ions of Co, Ni and Cu too large."], "members": [{"member": "Mg_Ge(+1) in quartz-type GeO₂", "note": "another state is close; its own record has a further note; perhaps not the lowest state. The energy changes little in HSE06 as the spin is shared otherwise among its atoms, so a real centre may share it otherwise, or show an average.", "HSE06": -0.009, "DD-PBE0": -0.007, "r²SCAN": -0.014, "PBEsol": -0.009}, {"member": "Mg_Sn(+1) in rutile SnO₂", "note": "another state is close; perhaps not the lowest state", "HSE06": -0.011, "DD-PBE0": -0.011, "r²SCAN": -0.013, "PBEsol": -0.009}], "agreement": {"margin": 0.02, "all methods": {"on_each_member's_sign": {"agree": 0, "disagree": 0, "too_close_to_tell": 2}, "on_each_pair's_order": {"agree": 0, "disagree": 0, "too_close_to_tell": 1}}, "DD-PBE0 against HSE06": {"on_each_member's_sign": {"agree": 0, "disagree": 0, "too_close_to_tell": 2}, "on_each_pair's_order": {"agree": 0, "disagree": 0, "too_close_to_tell": 1}, "mean_difference": 0.001, "mean_absolute_difference_as_percent_of_the_mean_size": null, "mean_absolute_difference_in_changes_between_members_as_percent_of_their_mean_size": null}, "r²SCAN against HSE06": {"on_each_member's_sign": {"agree": 0, "disagree": 0, "too_close_to_tell": 2}, "on_each_pair's_order": {"agree": 0, "disagree": 0, "too_close_to_tell": 1}, "mean_difference": -0.0035, "mean_absolute_difference_as_percent_of_the_mean_size": null, "mean_absolute_difference_in_changes_between_members_as_percent_of_their_mean_size": null}, "PBEsol against HSE06": {"on_each_member's_sign": {"agree": 0, "disagree": 0, "too_close_to_tell": 2}, "on_each_pair's_order": {"agree": 0, "disagree": 0, "too_close_to_tell": 1}, "mean_difference": 0.001, "mean_absolute_difference_as_percent_of_the_mean_size": null, "mean_absolute_difference_in_changes_between_members_as_percent_of_their_mean_size": null}}}]}